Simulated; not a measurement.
{"formula": "K4ZrS4", "space_group": "P-1", "property": "Bader charges", "method": {"name": "r²SCAN+rVV10, with Bader's analysis of the density", "program": "our DFT code", "known_error": "In our tests on over 100 crystals, our DFT code's and VASP's mean charges of an element differed by 0.01 e in the median, and by about 0.3 e at most, in perchlorates, where our DFT code's match a calculation with all the electrons."}, "notes": ["A Bader charge is not an oxidation state: in a salt it's usually smaller, and in an alloy it also counts how the atoms share the space.", "Our own script averages the atoms' charges, and gives any maximum of the density on a bond between two like atoms of a non-metal or metalloid to those atoms.", "The remaining notes are on the crystal's structure and ground state.", "The gap in r²SCAN+rVV10 is typically 20 to 30% too narrow, by our tests."], "structure": {"cell": {"a": 7.565, "b": 7.922, "c": 10.629, "alpha": 74.18, "beta": 82.53, "gamma": 68.98}, "sites": [["K", "2i", 0.2114, 0.5072, 0.0612], ["K", "2i", 0.2154, 0.2214, 0.4429], ["K", "2i", 0.2812, 0.0389, 0.8604], ["K", "2i", 0.2725, 0.5481, 0.6534], ["Zr", "2i", 0.2377, 0.8471, 0.2548], ["S", "2i", 0.0423, 0.17, 0.1707], ["S", "2i", 0.0422, 0.6527, 0.3189], ["S", "2i", 0.4225, 0.8156, 0.4314], ["S", "2i", 0.4714, 0.7214, 0.0977]], "relaxed_in": "r²SCAN+rVV10", "starting_structure": "a guess, made by putting other elements into another crystal's structure, and relaxing or resizing it with learned potentials"}, "values": {"mean_charges_e": {"K": 0.82, "Zr": 2.05, "S": -1.33}, "mean_basin_volumes_Å3": {"K": 22.7, "Zr": 15.3, "S": 42.2}}, "ground_state": {"method": "r²SCAN+rVV10", "program": "our DFT code", "energy_above_hull_meV_per_atom": 0, "magnetic_order": "none"}, "notes_on_the_results": {"notes": ["The basins leave out 4% of the cell, where the density is under 0.001 electrons per bohr³."]}, "run_times": {"this_property": ["Our DFT code, r²SCAN+rVV10 single point with Bader charges (18 atoms, 75 k-points): 36 s on 16 vCPUs (Intel Xeon)."]}}